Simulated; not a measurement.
{"formula": "Sc2RuZn4", "space_group": "P4/nmm", "property": "Bader charges", "method": {"name": "r²SCAN, with Bader's analysis of the density", "program": "our DFT code", "known_error": "In our tests on over 100 crystals, our DFT code's and VASP's mean charges of an element differed by 0.01 e in the median, and by about 0.3 e at most, in perchlorates, where our DFT code's match a calculation with all the electrons."}, "notes": ["Sites are numbered by element in the order of the structure's list, and are given only where an element's atoms differ by 0.05 e or more.", "A Bader charge is not an oxidation state: in a salt it's usually smaller, and in an alloy it also counts how the atoms share the space.", "Our own script averages the atoms' charges, and gives any maximum of the density on a bond between two like atoms of a non-metal or metalloid to those atoms.", "Electrons between the atoms, as in an electride, count as an atom's unless the density has a maximum there."], "structure": {"origin_choice": 2, "cell": {"a": 6.744, "c": 4.92}, "sites": [["Sc", "2a", 0.75, 0.25, 0], ["Sc", "2c", 0.25, 0.25, 0.2465], ["Ru", "2b", 0.75, 0.25, 0.5], ["Zn", "8j", 0.0592, 0.0592, 0.7291]], "relaxed_in": "r²SCAN", "starting_structure": "a guess, made by putting other elements into another crystal's structure, and relaxing or resizing it with learned potentials"}, "values": {"mean_charges_e": {"Sc": 1.5, "Ru": -1.04, "Zn": -0.49}, "charges_of_unlike_sites_e": {"Sc1": 1.44, "Sc2": 1.55}, "mean_basin_volumes_Å3": {"Sc": 11.4, "Ru": 20.5, "Zn": 17.1}}, "ground_state": {"method": "r²SCAN", "program": "our DFT code", "energy_above_hull_meV_per_atom": 0, "magnetic_order": "none"}, "run_times": {"this_property": ["Our DFT code, r²SCAN single point with Bader charges (14 atoms, 384 k-points): 46 s on 4 vCPUs (AMD EPYC)."]}}